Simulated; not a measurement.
{"material": "amorphous Ge₂₄Si₁₀Te₆₆", "family": "chalcogenide glasses", "design": {"Ge": 24, "As": 0, "Sb": 0, "Si": 10, "Ga": 0, "chalcogens": {"Te": 100}}, "nominal_atomic_percent": {"Ge": 24, "Si": 10, "Te": 66.0}, "method": "One small cell of this glass, which a learned potential quenched from the melt. r²SCAN-D3 in the DFT code relaxed the atoms without spin, in a cell whose volume the potential had set, and HSE06 was run on the result. A gap lies between a cell's highest filled and lowest empty levels at Γ. The gap without tail states leaves about four orbitals per hundred atoms out of each band. The formation energy is from the elements' crystals, with no correction. The quench is many orders of magnitude faster than any real melt's, and the glass has no hydrogen or pores, so a deposited film may be denser or lighter. This composition may crystallise or unmix when it is really melted. In tests r²SCAN-D3 lowered the potential's resting cells by 20 to 75 meV/atom, so the potential's structures are approximate.", "check_against_measurements": "None of these values has been checked against measurements.", "atoms_in_the_cell": {"Ge": 19, "Si": 8, "Te": 52}, "shows_crystalline_order": false, "formation_energy_ev_per_atom": 0.032, "r2scan_gap_ev": 0.521, "r2scan_gap_without_tail_states_ev": 1.063, "hse06_gap_ev": 0.761, "hse06_gap_without_tail_states_ev": 1.402, "relaxation": {"converged": true, "steps": 21, "energy_change_ev": -2.622, "largest_force_left_ev_per_angstrom": 0.052}, "structure_from_the_learned_potential": {"cubic_cell_side_angstrom": 14.001, "positions_angstrom": {"Ge": [[6.225, 9.241, 4.37], [12.689, 12.468, 7.161], [5.187, 2.467, 12.61], [10.884, 3.07, 9.086], [8.657, 3.329, 6.579], [8.998, 8.725, 10.641], [0.173, 10.398, 2.041], [2.032, 7.801, 0.14], [12.865, 1.772, 11.573], [2.627, 10.616, 0.351], [4.083, 13.702, 0.867], [7.915, 6.56, 2.221], [10.144, 9.822, 2.562], [12.29, 9.355, 12.991], [5.358, 2.929, 2.587], [1.527, 13.003, 5.497], [11.355, 2.869, 0.94], [12.467, 0.431, 4.156], [13.109, 10.155, 4.407]], "Si": [[6.303, 8.779, 13.275], [6.715, 10.813, 7.856], [2.872, 5.732, 3.422], [4.284, 13.462, 8.399], [0.58, 6.929, 5.488], [8.279, 9.815, 13.904], [7.658, 1.215, 1.12], [5.199, 3.175, 8.905]], "Te": [[2.833, 4.673, 11.27], [5.612, 7.559, 6.456], [6.185, 2.404, 6.727], [6.361, 13.926, 13.325], [4.055, 13.526, 5.866], [3.082, 2.0, 1.779], [11.172, 12.011, 4.966], [11.609, 3.965, 3.32], [5.201, 5.026, 4.16], [0.699, 10.673, 6.552], [4.641, 10.4, 12.427], [3.984, 5.394, 8.848], [2.365, 8.14, 4.115], [13.922, 0.796, 6.619], [0.496, 10.049, 11.514], [13.49, 7.824, 0.942], [12.272, 8.341, 8.45], [7.146, 11.558, 5.488], [4.037, 11.589, 2.425], [2.552, 5.285, 0.965], [11.266, 7.273, 10.817], [0.761, 7.088, 8.032], [8.94, 3.955, 3.997], [6.659, 0.789, 3.397], [0.688, 13.269, 3.024], [8.836, 9.429, 8.13], [2.789, 11.744, 9.434], [4.514, 9.587, 8.122], [6.645, 12.936, 9.228], [12.169, 11.499, 0.716], [12.265, 7.668, 4.781], [13.722, 2.259, 13.987], [5.53, 7.7, 1.393], [9.416, 5.127, 8.302], [10.347, 4.453, 13.103], [8.004, 11.327, 1.854], [1.649, 7.435, 11.544], [2.174, 13.051, 13.223], [11.383, 12.505, 9.457], [13.55, 13.293, 10.943], [9.258, 11.009, 11.945], [8.701, 8.111, 4.367], [10.18, 2.009, 11.503], [6.938, 3.194, 10.682], [13.421, 3.474, 9.656], [1.121, 4.557, 4.818], [6.943, 3.644, 0.523], [6.956, 7.225, 11.404], [9.767, 7.829, 0.527], [3.366, 1.525, 9.559], [10.083, 0.568, 1.233], [10.223, 1.348, 7.19]]}}, "structure_relaxed_by_dft": {"cubic_cell_side_angstrom": 14.001, "positions_angstrom": {"Ge": [[6.518, 9.998, 3.714], [12.742, 12.224, 7.877], [4.922, 2.521, 12.492], [10.923, 3.397, 9.12], [8.636, 3.543, 6.657], [9.249, 8.779, 10.562], [0.372, 10.436, 2.279], [2.173, 7.745, 0.202], [12.703, 2.005, 11.797], [2.886, 10.567, 13.553], [4.04, 13.531, 0.634], [8.014, 6.644, 2.313], [10.539, 10.211, 2.563], [12.451, 9.31, 13.273], [4.978, 2.708, 2.554], [1.655, 12.861, 5.754], [10.907, 3.183, 0.92], [12.545, 0.335, 4.75], [13.186, 10.202, 4.54]], "Si": [[6.51, 8.732, 13.264], [6.887, 10.799, 7.821], [2.558, 5.433, 3.288], [4.428, 13.157, 8.384], [0.263, 6.719, 5.355], [8.457, 9.818, 13.914], [7.438, 1.231, 0.997], [5.181, 2.974, 8.846]], "Te": [[2.862, 4.41, 11.224], [5.792, 7.819, 5.56], [6.37, 2.211, 6.775], [6.269, 13.863, 13.21], [4.278, 13.009, 5.806], [2.906, 1.748, 1.358], [11.338, 11.907, 5.465], [11.013, 4.394, 3.266], [4.594, 4.458, 4.427], [1.019, 10.365, 6.445], [4.936, 10.105, 11.93], [3.814, 5.111, 8.707], [2.354, 7.784, 4.283], [0.044, 0.52, 7.103], [0.698, 9.956, 11.89], [13.671, 7.804, 1.211], [12.855, 8.786, 8.681], [7.419, 11.88, 5.629], [3.999, 11.302, 1.955], [2.722, 5.151, 0.807], [11.414, 7.255, 10.562], [0.61, 6.743, 7.902], [8.349, 4.134, 4.109], [6.428, 0.654, 3.236], [0.691, 13.295, 3.388], [9.072, 9.527, 8.082], [2.957, 11.366, 9.313], [4.696, 9.465, 7.922], [6.75, 12.814, 9.319], [12.283, 11.542, 0.935], [12.057, 7.811, 4.881], [13.377, 2.763, 0.208], [5.677, 7.722, 1.392], [9.472, 5.433, 8.335], [9.807, 4.527, 12.925], [8.235, 11.526, 1.744], [1.603, 7.268, 11.628], [2.307, 13.123, 12.783], [10.952, 13.432, 9.611], [13.1, 13.44, 11.359], [9.54, 10.957, 11.973], [8.387, 8.111, 4.596], [10.047, 2.104, 11.401], [6.8, 3.324, 10.732], [13.404, 3.744, 9.945], [0.445, 4.395, 4.296], [6.606, 3.646, 0.622], [7.442, 7.14, 11.484], [9.983, 8.0, 0.86], [3.433, 1.214, 9.424], [9.914, 0.75, 1.007], [10.495, 1.782, 7.116]]}}, "run_times": ["a learned potential's quench at 0.5 K/ps in LAMMPS, 4 melts to a run, 4 runs (400 atoms): 3,980 to 5,768 s each on 4 vCPUs (AMD EPYC, Intel Xeon).", "a learned potential's quench of 6 small cells in LAMMPS (80 atoms): 169 s on 4 vCPUs (AMD EPYC).", "r²SCAN-D3 relaxation, 6 runs (79 to 80 atoms): 92 to 521 s each on 16 vCPUs (AMD EPYC, Intel Xeon).", "r²SCAN-D3 single point, 6 runs (79 to 80 atoms): 9 to 27 s each on 16 vCPUs (AMD EPYC, Intel Xeon).", "HSE06 single point, 6 runs (79 to 80 atoms): 30 to 50 s each on 16 vCPUs (AMD EPYC, Intel Xeon)."]}